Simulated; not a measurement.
{"formula": "Cs3SbBr6", "space_group": "P4_2/m", "property": "orbital make-up of the electronic states", "method": {"name": "r²SCAN+rVV10, with Löwdin's projections of the states", "program": "our DFT code", "known_error": "In our tests on 61 crystals, our DFT code and VASP agreed within 0.05 eV on a centre and 1 point on a share nine times in ten, but another choice of orbitals often changes a share by 10 to 60% of itself, and typically moves a centre by 0.1 eV, or by 0.3 for an early metal's d and 0.7 for a metal's p."}, "notes": ["Our DFT code projects the states on free atoms' orbitals, made orthogonal by Löwdin's method, and our own script averages over energy, so counts and shares are approximate.", "A shell's centre is the mean energy of the middle 80% of its filled states, over all its element's atoms, and its marks are the means around their 10% and 90% points. Its count includes its share of the bonds, so a formally empty shell has one too.", "Energies are from the valence-band top, and states are counted down to −17 eV. A shell may have gaps between its marks, so its centre is a mean and needn't be a level. Weight in a distant band can pull a mark far out, and the centre too.", "The shares of the highest filled and the lowest empty state are means over any states that are degenerate with them. Those within 0.3 eV can differ, since a flatter band nearby can outweigh that state.", "The rest of the states lies in shells that aren't named, such as most elements' outer s, or in no orbital, as between the atoms. Most metals' empty p shells aren't projected on, so their neighbours' counts and shares take in part of that weight.", "The empty d shell of Cs isn't projected on, so the other atoms' shares take in part of that weight.", "These states are calculated without spin–orbit coupling, which would split Br 4p, Cs 5p and Sb 5p.", "The remaining notes are on the crystal's structure and ground state.", "The gap of a halide in r²SCAN+rVV10 is typically 25 to 35% too narrow, by our tests.", "With spin–orbit coupling a gap in r²SCAN+rVV10 is usually too narrow, so it needn't be nearer the real one than the gap without."], "caution": "The crystal's structure or ground state is in some doubt; see the notes after the results.", "structure": {"cell": {"a": 9.746, "c": 7.948}, "sites": [["Cs", "2a", 0, 0, 0], ["Cs", "4j", 0.4075, 0.2353, 0], ["Sb", "2c", 0, 0.5, 0], ["Br", "4j", 0.2759, 0.5798, 0], ["Br", "8k", 0.0674, 0.3051, 0.2488]], "relaxed_in": "r²SCAN+rVV10", "starting_structure": "a guess, made by putting other elements into another crystal's structure, and relaxing or resizing it with learned potentials"}, "values": {"filled_shells": {"Cs 5p": {"electrons_per_atom": 6.0, "centre_eV": -7.3, "lower_mark_eV": -7.7, "upper_mark_eV": -7.1}, "Sb 5s": {"electrons_per_atom": 2.0, "centre_eV": -7.39, "lower_mark_eV": -11.1, "upper_mark_eV": -0.1}, "Sb 5p": {"electrons_per_atom": 2.1, "centre_eV": null, "lower_mark_eV": null, "upper_mark_eV": -3.4}, "Br 4p": {"electrons_per_atom": 5.6, "centre_eV": -1.73, "lower_mark_eV": -3.3, "upper_mark_eV": -0.9}}, "shares_within_0.3_eV_of_the_valence_band_top_percent": {"Br 4p": 78, "Sb 5s": 20, "the rest": 3}, "shares_within_0.3_eV_of_the_conduction_band_bottom_percent": {"Sb 5p": 59, "Br 4p": 27, "the rest": 14}, "shares_of_the_highest_filled_state_percent": {"Br 4p": 78, "Sb 5s": 21, "the rest": 2}, "shares_of_the_lowest_empty_state_percent": {"Sb 5p": 61, "Br 4p": 24, "the rest": 15}}, "ground_state": {"method": "r²SCAN+rVV10", "program": "our DFT code", "energy_above_hull_meV_per_atom": 0, "magnetic_order": "none"}, "notes_on_the_results": {"notes": ["Part of Sb 5p lies far down, among the s bands, which pull its lower mark down to −12.6 eV, and can pull its centre too, which comes out at −4.28 eV, so neither is given as a value.", "The highest energy at which Cs 5p holds most of the states is −7.08 eV, and the next band begins 3.25 eV above that.", "The remaining notes are on the crystal's structure and ground state.", "Learned potentials relaxed some other structures of this formula and put them higher, and DFT didn't calculate them, so one may still be lower."]}, "run_times": {"this_property": ["Our DFT code, r²SCAN+rVV10 single point with density of states (20 atoms, 36 k-points, 252-point k-mesh for the density of states): 34 s on 16 vCPUs (AMD EPYC)."]}}